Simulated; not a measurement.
{"material": "P-3m1 SrMg₂Bi₂(0001) on P6₃/mmc MoSe₂(0001)", "family": "junctions of semiconductors and insulators", "design": {"substrate": "MoSe2", "film": "SrMg2Bi2", "fit": 1}, "method": "One abrupt interface between two stoichiometric slabs in vacuum, at 0 K, with the film strained to the substrate. Indices are on the axes of each space group's standard setting. Each crystal was relaxed beforehand in r²SCAN+rVV10 in VASP. The learned potential PET-MAD ranked its faces and endings, and with D3 chose the arrangement, and but for magnetic metals and some other magnets set the film's thinning and inner displacements and each slab's far face, which DFT holds as they are. r²SCAN+rVV10 in our DFT code (PAW, 480 eV, dipole correction) relaxed up to 6 Å on each side of the interface, and the same atoms of each slab alone, for up to three pairs of endings. The values are those of the pair with the highest work of separation less the cost of its two cuts, which is the potential's less what the bare slabs gain in DFT. Band edges are those of the unstrained bulk crystals in HSE06, plus any spin–orbit shift, lined up by the atoms' potentials in each slab's middle, and followed to the interface along any field there. The spin–orbit shifts of SrMg₂Bi₂ are HSE06's own, on that build. They're how far the whole zone's edges move, against the mean potential, when the coupling is turned on. The spin–orbit shifts of MoSe₂ are from r²SCAN in VASP.", "check_against_measurements": {"summary": "The valence offsets were compared with published measurements on 103 pairs, whatever face was measured, and the conduction offsets on 40, many of them derived from measured gaps. They were 0.91 and 0.93 eV off (root mean square). Half of the valence offsets were within 0.38 eV, but 19 missed by over 1 eV, and the worst by 3.9 eV. Sorted afterwards, those with a face that is said to be made neutral by a partly filled plane, or with a warning of a field, did no better than predicting no change, and those with a gap of over 6 eV were about 1.2 eV off. The work and the dipole are unchecked. About a fifth of the library was added after this comparison: most of its magnets, ordered alloys and semimetals, every crystal of over 24 atoms, and those with Pr, Nd or a noble gas.", "properties": {"valence offset": {"bar": "missed, with a mean error in a change of 0.92 eV, against a bar of 0.35 and 1.76 for predicting no change", "least_change_taken_as_resolved": "0.95 eV"}, "conduction offset": {"bar": "missed, with a mean error in a change of 0.70 eV, against a bar of 0.35 and 1.42 for predicting no change", "least_change_taken_as_resolved": "0.95 eV"}}}, "warnings": ["Nothing tests how far the two crystals would react in time, or whether this interface could be grown. Other faces, endings or oxygen contents can give very different values."], "caution": "Some of these results are doubtful; see the notes after them.", "substrate": {"formula": "MoSe2", "space_group": "P6_3/mmc", "lattice_lengths_A": [3.31, 3.31, 13.126], "face": "(0001)", "cells_in_the_ending": 1, "outer_planes_before_relaxing": "Se, Mo at 1.7 Å", "on_the_relaxed_bare_face": "each element's outermost atom lies at a depth of 0.0 Å for Se and 1.7 Å for Mo", "hse06_gap_eV": 1.39, "r2scan_rvv10_gap_without_spin_orbit_coupling_eV": 1.0, "spin_orbit_coupling_included": true, "bare_ionisation_energy_eV": 5.4, "bare_electron_affinity_eV": 4.01}, "film": {"formula": "SrMg2Bi2", "space_group": "P-3m1", "lattice_lengths_A": [4.796, 4.796, 7.939], "face": "(0001)", "cells_in_the_ending": 1, "outer_planes_before_relaxing": "Mg, Bi at 1.0 Å, Sr at 3.0 Å", "on_the_relaxed_bare_face": "each element's outermost atom lies at a depth of 0.0 Å for Mg, 0.5 Å for Bi and 2.6 Å for Sr", "note": "The lattice lengths are the unstrained crystal's, and the bare levels the strained film's.", "hse06_gap_eV": 0.48, "r2scan_rvv10_gap_without_spin_orbit_coupling_eV": 1.14, "spin_orbit_coupling_included": true, "bare_ionisation_energy_eV": 3.71, "bare_electron_affinity_eV": 3.23}, "fit": "4 cells of SrMg₂Bi₂(0001) on 9 of MoSe₂(0001), with [1-210] along [11-20], in 85.4 Å² and 168 atoms; the film is strained by +3.5% and +3.5% in the plane and −2.1% along its normal", "values": {"valence_offset_eV": null, "conduction_offset_eV": null, "work_of_separation_J_per_m2": 0.39, "shortest_distance_across_A": 2.9, "interface_dipole_eV": null, "alignment": null}, "standard_errors": {}, "definitions": {"valence_offset_eV": "The film's valence edge less the substrate's.", "conduction_offset_eV": "The film's conduction edge less the substrate's.", "work_of_separation_J_per_m2": "The energy to part the interface into two relaxed slabs, with the film still strained.", "shortest_distance_across_A": "The shortest distance between an atom of the substrate and one of the film.", "interface_dipole_eV": "How far joining raises the film's levels against the substrate's, from where a common vacuum level puts them."}, "search": ["the learned potential PET-MAD, with D3's dispersion, relaxed 32 placings, and has a work of separation of 0.47 J/m² for this one", "MoSe₂ ends, before relaxing and in one cell of its face, in Se, Mo at 1.7 Å", "SrMg₂Bi₂ ends, before relaxing and in one cell of its face, in Mg, Bi at 1.0 Å, Sr at 3.0 Å"], "other_endings": [], "bonding": "shortest distance across 2.90 Å (Mg–Se, the film's atom first); contacts within 1.17 times their covalent radii and 0.7 Å of both atoms' shortest: Mg–Se 3.5 per nm² at 2.90–2.92 Å", "structure": {"cell_A": [[9.93, 0.0, 0.0], [-4.965, 8.6, 0.0], [0.0, 0.0, 60.48]], "symbols": "Se Mo Se Se Mo Se Se Mo Se Se Mo Se Se Mo Se Se Mo Se Se Mo Se Se Mo Se Se Mo Se Se Mo Se Se Mo Se Se Mo Se Se Mo Se Se Mo Se Se Mo Se Se Mo Se Se Mo Se Se Mo Se Se Mo Se Se Mo Se Se Mo Se Se Mo Se Se Mo Se Se Mo Se Se Mo Se Se Mo Se Se Mo Se Se Mo Se Se Mo Se Se Mo Se Se Mo Se Se Mo Se Se Mo Se Se Mo Se Se Mo Se Se Mo Se Mg Bi Sr Bi Mg Mg Bi Sr Bi Mg Mg Bi Sr Bi Mg Mg Bi Sr Bi Mg Mg Bi Sr Bi Mg Mg Bi Sr Bi Mg Mg Bi Sr Bi Mg Mg Bi Sr Bi Mg Mg Bi Sr Bi Mg Mg Bi Sr Bi Mg Mg Bi Sr Bi Mg Mg Bi Sr Bi Mg", "substrate_atoms": 108, "positions_from_the_learned_potential_A": [[1.66, 0.96, 6.94], [0.0, 1.91, 8.6], [1.66, 0.95, 10.25], [0.0, 1.91, 13.53], [1.66, 0.96, 15.19], [0.0, 1.91, 16.85], [1.66, 0.96, 20.1], [0.0, 1.91, 21.76], [1.66, 0.96, 23.41], [-0.02, 1.93, 26.66], [1.66, 0.95, 28.26], [0.03, 1.89, 29.95], [0.0, 3.82, 6.94], [-1.65, 4.78, 8.6], [0.0, 3.82, 10.25], [-1.66, 4.78, 13.53], [0.0, 3.82, 15.19], [-1.66, 4.78, 16.85], [0.0, 3.82, 20.1], [-1.66, 4.78, 21.76], [0.0, 3.82, 23.41], [-1.66, 4.76, 26.66], [0.01, 3.83, 28.34], [-1.66, 4.83, 29.95], [-1.65, 6.69, 6.94], [-3.31, 7.64, 8.6], [-1.65, 6.69, 10.25], [-3.31, 7.64, 13.53], [-1.66, 6.69, 15.19], [-3.31, 7.64, 16.85], [-1.66, 6.69, 20.1], [-3.31, 7.64, 21.76], [-1.66, 6.69, 23.41], [-3.33, 7.64, 26.61], [-1.66, 6.71, 28.26], [-3.29, 7.66, 29.91], [4.97, 0.96, 6.94], [3.31, 1.91, 8.6], [4.97, 0.95, 10.25], [3.31, 1.91, 13.53], [4.96, 0.96, 15.19], [3.31, 1.91, 16.85], [4.96, 0.96, 20.1], [3.31, 1.91, 21.76], [4.96, 0.96, 23.41], [3.31, 1.93, 26.61], [4.95, 0.95, 28.26], [3.31, 1.89, 29.91], [3.31, 3.82, 6.94], [1.66, 4.78, 8.6], [3.31, 3.82, 10.25], [1.66, 4.78, 13.53], [3.31, 3.82, 15.19], [1.66, 4.78, 16.85], [3.31, 3.82, 20.1], [1.66, 4.78, 21.76], [3.31, 3.82, 23.41], [1.64, 4.78, 26.65], [3.31, 3.83, 28.3], [1.68, 4.8, 29.97], [1.66, 6.69, 6.94], [0.0, 7.64, 8.6], [1.66, 6.69, 10.25], [0.0, 7.64, 13.53], [1.66, 6.69, 15.19], [0.0, 7.64, 16.85], [1.66, 6.69, 20.1], [0.0, 7.64, 21.76], [1.66, 6.69, 23.41], [0.01, 7.64, 26.61], [1.65, 6.69, 28.3], [-0.02, 7.66, 29.9], [8.28, 0.96, 6.94], [6.62, 1.91, 8.6], [8.28, 0.95, 10.25], [6.62, 1.91, 13.53], [8.27, 0.96, 15.19], [6.62, 1.91, 16.85], [8.27, 0.96, 20.1], [6.62, 1.91, 21.76], [8.27, 0.96, 23.41], [6.64, 1.93, 26.66], [8.27, 0.95, 28.33], [6.58, 1.89, 29.95], [6.62, 3.82, 6.94], [4.97, 4.78, 8.6], [6.62, 3.82, 10.25], [4.96, 4.78, 13.53], [6.62, 3.82, 15.19], [4.96, 4.78, 16.85], [6.62, 3.82, 20.1], [4.96, 4.78, 21.76], [6.62, 3.82, 23.41], [4.97, 4.78, 26.65], [6.6, 3.83, 28.33], [4.94, 4.79, 29.97], [4.97, 6.69, 6.94], [3.31, 7.64, 8.6], [4.97, 6.69, 10.25], [3.31, 7.64, 13.53], [4.96, 6.69, 15.19], [3.31, 7.64, 16.85], [4.96, 6.69, 20.1], [3.31, 7.64, 21.76], [4.96, 6.69, 23.41], [3.31, 7.66, 26.65], [4.96, 6.69, 28.3], [3.31, 7.62, 29.97], [8.22, 2.84, 53.54], [-1.71, 5.71, 53.06], [5.74, 4.28, 50.99], [8.23, 2.84, 49.0], [-1.7, 5.71, 48.1], [8.23, 2.84, 46.07], [-1.7, 5.71, 45.17], [5.74, 4.28, 43.2], [8.23, 2.84, 41.23], [-1.7, 5.71, 40.33], [8.23, 2.84, 38.3], [-1.7, 5.71, 37.4], [5.73, 4.28, 35.4], [8.23, 2.85, 33.58], [-1.7, 5.64, 32.7], [0.78, 7.14, 53.54], [5.74, 1.41, 53.06], [-1.7, 8.58, 50.99], [0.78, 7.14, 49.0], [5.74, 1.41, 48.1], [0.78, 7.14, 46.07], [5.74, 1.41, 45.17], [-1.7, 8.58, 43.2], [0.78, 7.14, 41.23], [5.74, 1.41, 40.33], [0.78, 7.14, 38.3], [5.74, 1.41, 37.4], [-1.7, 8.57, 35.36], [0.79, 7.14, 33.49], [5.81, 1.44, 32.71], [3.26, 2.84, 53.54], [3.26, 5.71, 53.06], [0.78, 4.28, 50.99], [3.26, 2.84, 49.0], [3.26, 5.71, 48.1], [3.26, 2.84, 46.07], [3.26, 5.71, 45.17], [0.78, 4.28, 43.2], [3.26, 2.84, 41.23], [3.26, 5.71, 40.33], [3.26, 2.84, 38.3], [3.26, 5.71, 37.4], [0.79, 4.28, 35.41], [3.26, 2.86, 33.49], [3.26, 5.71, 32.66], [5.74, 7.14, 53.54], [0.78, 1.41, 53.06], [3.26, 8.58, 50.99], [5.74, 7.14, 49.0], [0.78, 1.41, 48.1], [5.74, 7.14, 46.07], [0.78, 1.41, 45.17], [3.26, 8.58, 43.2], [5.74, 7.14, 41.23], [0.78, 1.41, 40.33], [5.74, 7.14, 38.3], [0.78, 1.41, 37.4], [3.27, 8.56, 35.4], [5.73, 7.14, 33.49], [0.72, 1.45, 32.7]], "relaxed_positions_A": [[1.66, 0.96, 6.94], [0.0, 1.91, 8.6], [1.66, 0.95, 10.25], [0.0, 1.91, 13.53], [1.66, 0.96, 15.19], [0.0, 1.91, 16.85], [1.66, 0.96, 20.1], [0.0, 1.91, 21.76], [1.66, 0.96, 23.41], [-0.02, 1.93, 26.66], [1.66, 0.96, 28.26], [0.03, 1.9, 29.97], [0.0, 3.82, 6.94], [-1.65, 4.78, 8.6], [0.0, 3.82, 10.25], [-1.66, 4.78, 13.53], [0.0, 3.82, 15.19], [-1.66, 4.78, 16.85], [0.0, 3.82, 20.1], [-1.66, 4.78, 21.76], [0.0, 3.82, 23.41], [-1.66, 4.76, 26.66], [0.0, 3.83, 28.33], [-1.66, 4.82, 29.97], [-1.65, 6.69, 6.94], [-3.31, 7.64, 8.6], [-1.65, 6.69, 10.25], [-3.31, 7.64, 13.53], [-1.66, 6.69, 15.19], [-3.31, 7.64, 16.85], [-1.66, 6.69, 20.1], [-3.31, 7.64, 21.76], [-1.66, 6.69, 23.41], [-3.33, 7.64, 26.61], [-1.66, 6.71, 28.26], [-3.3, 7.66, 29.92], [4.97, 0.96, 6.94], [3.31, 1.91, 8.6], [4.97, 0.95, 10.25], [3.31, 1.91, 13.53], [4.96, 0.96, 15.19], [3.31, 1.91, 16.85], [4.96, 0.96, 20.1], [3.31, 1.91, 21.76], [4.96, 0.96, 23.41], [3.31, 1.93, 26.6], [4.95, 0.96, 28.25], [3.31, 1.9, 29.92], [3.31, 3.82, 6.94], [1.66, 4.78, 8.6], [3.31, 3.82, 10.25], [1.66, 4.78, 13.53], [3.31, 3.82, 15.19], [1.66, 4.78, 16.85], [3.31, 3.82, 20.1], [1.66, 4.78, 21.76], [3.31, 3.82, 23.41], [1.64, 4.78, 26.66], [3.31, 3.82, 28.3], [1.67, 4.8, 29.98], [1.66, 6.69, 6.94], [0.0, 7.64, 8.6], [1.66, 6.69, 10.25], [0.0, 7.64, 13.53], [1.66, 6.69, 15.19], [0.0, 7.64, 16.85], [1.66, 6.69, 20.1], [0.0, 7.64, 21.76], [1.66, 6.69, 23.41], [0.01, 7.64, 26.6], [1.65, 6.7, 28.3], [-0.02, 7.66, 29.92], [8.28, 0.96, 6.94], [6.62, 1.91, 8.6], [8.28, 0.95, 10.25], [6.62, 1.91, 13.53], [8.27, 0.96, 15.19], [6.62, 1.91, 16.85], [8.27, 0.96, 20.1], [6.62, 1.91, 21.76], [8.27, 0.96, 23.41], [6.64, 1.93, 26.66], [8.27, 0.96, 28.33], [6.58, 1.9, 29.97], [6.62, 3.82, 6.94], [4.97, 4.78, 8.6], [6.62, 3.82, 10.25], [4.96, 4.78, 13.53], [6.62, 3.82, 15.19], [4.96, 4.78, 16.85], [6.62, 3.82, 20.1], [4.96, 4.78, 21.76], [6.62, 3.82, 23.41], [4.97, 4.78, 26.66], [6.61, 3.83, 28.33], [4.94, 4.79, 29.98], [4.97, 6.69, 6.94], [3.31, 7.64, 8.6], [4.97, 6.69, 10.25], [3.31, 7.64, 13.53], [4.96, 6.69, 15.19], [3.31, 7.64, 16.85], [4.96, 6.69, 20.1], [3.31, 7.64, 21.76], [4.96, 6.69, 23.41], [3.31, 7.66, 26.66], [4.97, 6.7, 28.3], [3.31, 7.63, 29.98], [8.22, 2.85, 53.58], [-1.7, 5.71, 53.11], [5.75, 4.28, 51.04], [8.23, 2.85, 49.05], [-1.7, 5.71, 48.14], [8.23, 2.85, 46.12], [-1.7, 5.71, 45.21], [5.75, 4.28, 43.25], [8.23, 2.85, 41.28], [-1.7, 5.71, 40.37], [8.23, 2.85, 38.35], [-1.7, 5.71, 37.44], [5.73, 4.29, 35.49], [8.23, 2.85, 33.54], [-1.7, 5.66, 32.75], [0.78, 7.15, 53.58], [5.74, 1.41, 53.11], [-1.7, 8.58, 51.04], [0.78, 7.15, 49.05], [5.75, 1.41, 48.14], [0.78, 7.15, 46.12], [5.75, 1.41, 45.21], [-1.7, 8.58, 43.25], [0.78, 7.15, 41.28], [5.75, 1.41, 40.37], [0.78, 7.15, 38.35], [5.75, 1.41, 37.44], [-1.7, 8.58, 35.46], [0.79, 7.14, 33.44], [5.79, 1.44, 32.75], [3.26, 2.85, 53.58], [3.26, 5.71, 53.11], [0.78, 4.28, 51.04], [3.26, 2.85, 49.05], [3.26, 5.71, 48.14], [3.26, 2.85, 46.12], [3.26, 5.71, 45.21], [0.78, 4.28, 43.25], [3.26, 2.85, 41.28], [3.26, 5.71, 40.37], [3.26, 2.85, 38.35], [3.26, 5.71, 37.44], [0.79, 4.29, 35.49], [3.26, 2.85, 33.44], [3.26, 5.71, 32.69], [5.74, 7.15, 53.58], [0.78, 1.41, 53.11], [3.26, 8.58, 51.04], [5.74, 7.15, 49.05], [0.78, 1.41, 48.14], [5.75, 7.15, 46.12], [0.78, 1.41, 45.21], [3.26, 8.58, 43.25], [5.74, 7.15, 41.28], [0.78, 1.41, 40.37], [5.75, 7.15, 38.35], [0.78, 1.41, 37.44], [3.26, 8.57, 35.49], [5.74, 7.14, 33.44], [0.74, 1.44, 32.75]], "largest_force_eV_per_A": 0.013}, "notes_on_the_results": {"warnings": ["The comparison with measurements had no search of the whole zone, and took every spin–orbit shift from r²SCAN, so it doesn't test how the edges of SrMg₂Bi₂ are found here."], "why_null": "Values of valence_offset_eV, conduction_offset_eV, interface_dipole_eV and alignment that aren't known to be sound are left out."}, "run_times": ["structure search with the learned potential PET-MAD and D3 (168 atoms): 113 s on 16 vCPUs (Intel Xeon).", "r²SCAN+rVV10 potentials and edges of a bulk crystal in our DFT code, 2 runs (5 to 6 atoms): 5 s each on 16 vCPUs (AMD EPYC).", "HSE06 band edges of a bulk crystal in our DFT code, 2 runs (5 to 6 atoms): 9 to 10 s each on 16 vCPUs (AMD EPYC).", "r²SCAN+rVV10 relaxation of a slab in our DFT code, 3 runs (60 to 168 atoms): 47 to 644 s each on 16 vCPUs (AMD EPYC, Intel Xeon).", "r²SCAN+rVV10 single point of a slab in our DFT code (168 atoms): 368 s on 60 vCPUs (AMD EPYC).", "r²SCAN+rVV10 single point of a slab in our DFT code, 2 runs (60 to 108 atoms): 66 to 175 s each on 16 vCPUs (AMD EPYC).", "HSE06 band edges of MoSe₂, at listed points and over the zone, in our DFT code (6 atoms): 13 s on 16 vCPUs (AMD EPYC).", "HSE06 band edges of SrMg₂Bi₂, at listed points and over the zone, in our DFT code (5 atoms): 22 s on 16 vCPUs (Intel Xeon).", "HSE06 band edges of SrMg₂Bi₂ over the zone, without and with spin–orbit coupling, each started from r²SCAN, in our DFT code (5 atoms): 219 s on 16 vCPUs (Intel Xeon)."]}